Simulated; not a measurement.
{"material": "amorphous Si₆₇Sr₁₆Ta₁₀Ti₇ oxynitride with 23% N", "family": "silicate, aluminate and oxynitride glasses", "design": {"Al": 0, "Mg": 0, "Sr": 16, "La": 0, "Y": 0, "Sc": 0, "Ta": 10, "Ti": 7, "nitrogen": 23}, "nominal_atomic_percent": {"Si": 24.86, "Sr": 5.94, "Ta": 3.71, "Ti": 2.6, "O": 48.43, "N": 14.47}, "method": "One small cell of this glass, which a learned potential quenched from the melt. r²SCAN in the DFT code relaxed the atoms without spin, in a cell whose volume the potential had set, and HSE06 was run on the result. A gap lies between a cell's highest filled and lowest empty levels at Γ, so tail and defect states count. The formation energy is from the elements' crystals and O₂ and N₂ molecules, with no correction. The quench is many orders of magnitude faster than any real melt's, and the glass has no hydrogen or pores, so a deposited film may be denser or lighter. This composition may crystallise, unmix or lose nitrogen when it is really melted.", "check_against_measurements": "None of these values has been checked against measurements.", "atoms_in_the_cell": {"N": 11, "O": 38, "Si": 19, "Sr": 5, "Ta": 3, "Ti": 2}, "shows_crystalline_order": false, "formation_energy_ev_per_atom": -2.535, "r2scan_gap_ev": 2.598, "hse06_gap_ev": 3.721, "relaxation": {"converged": true, "steps": 8, "energy_change_ev": -0.186, "largest_force_left_ev_per_angstrom": 0.045}, "structure_from_the_learned_potential": {"cubic_cell_side_angstrom": 10.341, "positions_angstrom": {"N": [[6.18, 9.696, 1.824], [2.412, 4.66, 6.933], [8.686, 8.801, 5.927], [1.578, 8.8, 3.769], [6.5, 3.394, 3.42], [9.518, 4.375, 7.361], [5.485, 5.562, 5.028], [3.79, 3.748, 3.386], [3.096, 6.669, 3.834], [1.704, 1.45, 4.154], [6.849, 9.977, 4.55]], "O": [[2.665, 8.219, 6.147], [4.587, 3.569, 8.59], [8.135, 5.502, 4.226], [0.813, 10.228, 6.156], [2.769, 5.203, 9.505], [0.968, 0.23, 1.792], [1.585, 2.669, 9.236], [6.161, 1.741, 9.285], [4.564, 6.098, 7.648], [0.659, 2.435, 6.66], [7.266, 3.784, 8.698], [4.926, 1.25, 3.257], [5.182, 5.979, 2.33], [3.124, 1.32, 6.637], [5.952, 8.075, 6.486], [4.591, 9.375, 9.759], [6.829, 0.207, 7.219], [1.754, 2.948, 1.774], [7.243, 9.731, 9.679], [5.994, 4.938, 0.026], [8.28, 8.062, 3.252], [1.923, 5.501, 1.537], [7.791, 6.057, 1.64], [1.788, 8.107, 1.006], [10.155, 4.124, 10.037], [6.235, 7.478, 0.227], [0.412, 7.889, 7.955], [7.179, 5.975, 7.21], [9.605, 10.306, 3.659], [7.213, 3.708, 5.997], [5.213, 2.777, 0.933], [10.15, 6.417, 2.783], [4.335, 9.171, 4.075], [8.795, 1.456, 8.782], [1.197, 4.041, 4.266], [1.727, 10.015, 9.598], [0.432, 6.492, 5.597], [9.756, 9.064, 0.382]], "Si": [[4.328, 5.46, 3.673], [6.856, 4.515, 4.557], [7.815, 4.459, 7.342], [8.474, 9.289, 4.311], [5.884, 3.422, 9.7], [7.288, 0.731, 8.713], [0.961, 0.036, 3.429], [1.659, 1.266, 5.954], [8.562, 6.484, 3.012], [7.039, 9.269, 6.155], [5.164, 2.816, 2.612], [6.23, 6.087, 1.104], [5.727, 6.438, 6.529], [3.036, 8.275, 4.575], [0.953, 9.478, 0.527], [5.555, 10.02, 3.324], [5.894, 9.114, 0.292], [3.569, 4.818, 8.133], [2.14, 3.025, 3.366]], "Sr": [[2.837, 7.919, 8.762], [8.476, 0.448, 1.418], [3.519, 1.171, 9.191], [5.287, 1.929, 5.698], [8.753, 7.437, 9.268]], "Ta": [[1.571, 7.01, 2.559], [10.182, 2.871, 8.513], [0.815, 4.699, 6.041]], "Ti": [[1.575, 4.126, 0.309], [0.504, 8.345, 6.287]]}}, "structure_relaxed_by_dft": {"cubic_cell_side_angstrom": 10.341, "positions_angstrom": {"N": [[6.139, 9.7, 1.831], [2.442, 4.594, 6.892], [8.674, 8.807, 5.962], [1.56, 8.783, 3.745], [6.5, 3.396, 3.409], [9.552, 4.385, 7.399], [5.499, 5.553, 5.033], [3.784, 3.737, 3.38], [3.111, 6.686, 3.817], [1.711, 1.453, 4.152], [6.828, 9.972, 4.562]], "O": [[2.639, 8.208, 6.149], [4.582, 3.573, 8.605], [8.134, 5.54, 4.199], [0.861, 10.205, 6.128], [2.726, 5.227, 9.47], [0.929, 0.216, 1.794], [1.575, 2.695, 9.208], [6.17, 1.729, 9.329], [4.561, 6.081, 7.646], [0.636, 2.4, 6.676], [7.262, 3.733, 8.649], [4.918, 1.274, 3.247], [5.201, 5.943, 2.334], [3.128, 1.347, 6.605], [5.941, 8.071, 6.521], [4.601, 9.406, 9.732], [6.809, 0.198, 7.258], [1.731, 2.926, 1.763], [7.254, 9.724, 9.721], [6.07, 4.938, 0.011], [8.3, 8.1, 3.272], [1.956, 5.473, 1.511], [7.792, 6.115, 1.63], [1.836, 8.116, 1.002], [10.123, 4.038, 10.097], [6.155, 7.472, 0.227], [0.432, 7.933, 7.976], [7.187, 5.969, 7.221], [9.6, 10.329, 3.7], [7.277, 3.732, 5.959], [5.2, 2.818, 0.933], [10.149, 6.43, 2.748], [4.304, 9.203, 4.105], [8.809, 1.401, 8.837], [1.189, 4.049, 4.241], [1.72, 10.023, 9.603], [0.475, 6.484, 5.67], [9.77, 9.013, 0.384]], "Si": [[4.32, 5.464, 3.674], [6.88, 4.532, 4.524], [7.841, 4.457, 7.332], [8.473, 9.31, 4.349], [5.882, 3.42, 9.705], [7.288, 0.719, 8.744], [0.962, 0.025, 3.435], [1.66, 1.257, 5.947], [8.57, 6.532, 2.997], [7.029, 9.269, 6.171], [5.156, 2.833, 2.605], [6.236, 6.088, 1.103], [5.736, 6.429, 6.537], [3.005, 8.284, 4.568], [0.969, 9.469, 0.534], [5.519, 10.033, 3.333], [5.868, 9.115, 0.304], [3.555, 4.812, 8.137], [2.128, 3.022, 3.363]], "Sr": [[2.886, 7.923, 8.761], [8.498, 0.399, 1.434], [3.506, 1.163, 9.141], [5.244, 2.033, 5.656], [8.733, 7.508, 9.226]], "Ta": [[1.59, 6.98, 2.516], [10.161, 2.85, 8.503], [0.837, 4.691, 6.023]], "Ti": [[1.546, 4.082, 0.307], [0.531, 8.336, 6.316]]}}, "run_times": ["a learned potential's quench at 7 K/ps in LAMMPS, 4 melts to a run, 4 runs (399 to 401 atoms): 3,004 to 3,217 s each on 4 vCPUs (Intel Xeon).", "a learned potential's quench of 6 small cells in LAMMPS (78 atoms): 333 s on 4 vCPUs (AMD EPYC).", "r²SCAN relaxation, 6 runs (76 to 80 atoms): 40 to 167 s each on 16 vCPUs (Intel Xeon).", "r²SCAN single point, 6 runs (76 to 80 atoms): 9 to 14 s each on 16 vCPUs (Intel Xeon).", "HSE06 single point, 6 runs (76 to 80 atoms): 20 to 31 s each on 16 vCPUs (Intel Xeon)."]}